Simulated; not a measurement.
{"formula": "CuCoHfS4", "space_group": "Imma", "property": "magnetic ground state among collinear orders", "method": {"name": "r²SCAN", "program": "dft", "known_error": "On insulators without a U in our tests, it told rightly whether a magnet has a net moment or is an antiferromagnet in 124 of 135, missed measured ordered moments by 0.4 μB on average, and gave an order to 9 of 22 that really have none. Its competing phases and elements may have used any of our builds. Put on one zero, their energies agreed within 0.13 meV per atom in nine of ten, but about one magnetic run in fifty ended in another state."}, "notes": ["The values leave out spin–orbit coupling.", "r²SCAN puts Cu's and Ag's filled d levels too high, so such a compound's gap is typically 0.6 to 1.1 eV too narrow, and can close."], "structure": {"cell": {"a": 7.086, "b": 7.061, "c": 9.896}, "sites": [["Cu", "4e", 0, 0.25, 0.619], ["Co", "4a", 0, 0, 0], ["Hf", "4c", 0.25, 0.25, 0.25], ["S", "8h", 0, -0.0011, 0.2362], ["S", "8i", 0.2192, 0.25, 0.9957]], "relaxed_in": "r²SCAN", "starting_structure": "a guess, made by putting other elements into a known structure and scaling its cell"}, "values": {"magnetic_order": "none", "kind_of_order_is_decided_in_this_method": true, "net_moment_μB_per_formula_unit": 0.0}, "ground_state": {"method": "r²SCAN", "program": "dft", "energy_above_hull_meV_per_atom": 54}, "notes_on_the_results": {"notes": ["This is the lowest state found from seven collinear starts. With the two compared states relaxed and with the full k-points, this state lies 346 meV per Co below parallel spins."]}}